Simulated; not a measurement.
{"formula": "Fr2NbBr4Cl2", "space_group": "I4/mmm", "property": "effective masses", "method": {"name": "r²SCAN+rVV10 without spin–orbit coupling or phonons, as the bare bands' conductivity masses, averaged over each edge's carriers at 300 K", "program": "The DFT code and BoltzTraP2 26.3.1"}, "notes": ["A carrier's mass is the harmonic mean over directions.", "The distance to the next band is the least at one k-point, among the states within 0.1 eV of the edge.", "The masses are averaged over magnetic domains.", "Spin–orbit coupling on its heavy atoms can change the masses markedly.", "The moments are held in their order, which a real crystal may have lost at 300 K. Another order, even of nearly the same energy, can halve or double a heavy mass.", "The remaining notes are on the crystal's structure and ground state.", "Nearly all the compounds of Fr from which the hull is built are copies of like elements' compounds, so a missing competing phase is likelier than usual.", "Without a U, the gap in r²SCAN+rVV10 of a compound with moments on an open d shell can be several times too narrow.", "r²SCAN+rVV10 can choose the wrong magnetic order, or give one to a crystal that really has none."], "caution": "Some of these results are doubtful; see the notes after them.", "structure": {"cell": {"a": 7.677, "c": 10.427}, "sites": [["Fr", "4d", 0, 0.5, 0.25], ["Nb", "2a", 0, 0, 0], ["Br", "8h", 0.2403, 0.2403, 0], ["Cl", "4e", 0, 0, 0.229]], "relaxed_in": "r²SCAN+rVV10", "starting_structure": "a guess, made by putting other elements into another crystal's structure, with its cell estimated from like compounds, by learned potentials and a fit to DFT's volumes"}, "values": {"electron_mass_mₑ": 2.9, "electron_masses_by_direction_mₑ": {"in the ab plane": 3.6, "along c": 2.0}, "electron_density_of_states_mass_mₑ": 3.7, "effective_density_of_conduction_states_at_300_K_per_cm3": 1.8e+20, "distance_to_the_next_conduction_band_of_its_spin_eV": 0.04, "hole_mass_mₑ": 14, "hole_masses_by_direction_mₑ": {"in the ab plane": 14, "along c": 13}, "hole_density_of_states_mass_mₑ": 6.8, "effective_density_of_valence_states_at_300_K_per_cm3": 4.4e+20, "distance_to_the_next_valence_band_of_its_spin_eV": 1.53}, "ground_state": {"method": "r²SCAN+rVV10", "program": "dft", "energy_above_hull_meV_per_atom": 0, "magnetic_order": "antiferromagnetic"}, "notes_on_the_results": {"notes": ["The gap of these bands, 0.47 eV, is well under HSE06's, 1.58, so their edges may be other states than the real ones, or have other shapes.", "The magnetic cell is twice as large as the crystal's primitive cell. That folds the bands, so the next band can be the same one, brought from another wavevector."], "on_the_method": {"known_error": "We have no test on magnets or on bands as narrow as its holes', whose masses depend strongly on the functional, and whose real carriers often hop as small polarons."}}, "run_times": {"this_property": ["r²SCAN+rVV10 single point with band energies, 6 runs (18 atoms, 64 k-points, spin-polarised): from 40 s (bands at 1 k-point) to 24 min (bands at 320 k-points) on 16 vCPUs (Intel Xeon), summing to 44 min.", "BoltzTraP2, band interpolation and Boltzmann transport (18 atoms, 8 bands, 248 irreducible k-points): 4 s on 4 vCPUs (AMD EPYC).", "Together these used 12 vCPU-hours."]}}